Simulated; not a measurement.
{"formula": "Hf8Si", "space_group": "I4/mmm", "property": "Bader charges", "method": {"name": "r²SCAN, with Bader's analysis of the density", "program": "our DFT code", "known_error": "In our tests on over 100 crystals, our DFT code's and VASP's mean charges of an element differed by 0.01 e in the median, and by about 0.3 e at most, in perchlorates, where our DFT code's match a calculation with all the electrons."}, "notes": ["Sites are numbered by element in the order of the structure's list, and are given only where an element's atoms differ by 0.05 e or more.", "A Bader charge is not an oxidation state: in a salt it's usually smaller, and in an alloy it also counts how the atoms share the space.", "Our own script averages the atoms' charges, and gives any maximum of the density on a bond between two like atoms of a non-metal or metalloid to those atoms.", "Electrons between the atoms, as in an electride, count as an atom's unless the density has a maximum there.", "The values leave out spin–orbit coupling."], "values": {"mean_charges_e": {"Hf": 0.22, "Si": -1.71}, "charges_of_unlike_sites_e": {"Hf1": 0.16, "Hf2": 0.27}, "mean_basin_volumes_Å3": {"Hf": 20.4, "Si": 24.8}, "electrons_outside_the_atoms_per_formula_unit": 0.03}, "structure": {"cell": {"a": 9.376, "c": 4.28}, "sites": [["Hf", "8h", 0.3381, 0.3381, 0], ["Hf", "8i", 0.3285, 0, 0], ["Si", "2a", 0, 0, 0]], "relaxed_in": "r²SCAN", "starting_structure": "a guess, made by putting other elements into a known structure and scaling its cell"}, "ground_state": {"method": "r²SCAN", "program": "our DFT code", "energy_above_hull_meV_per_atom": 174, "magnetic_order": "none"}, "notes_on_the_results": {"notes": ["The density has maxima away from the nuclei, whose 0.03 electrons per formula unit belong to no atom."]}, "run_times": {"this_property": ["Our DFT code, r²SCAN single point with Bader charges (9 atoms, 648 k-points): 65 s on 4 vCPUs (AMD EPYC)."]}}